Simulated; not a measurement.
{"formula": "V12AlSb3", "space_group": "Pmmm", "property": "a calculation that gave no result", "of": {"calculation": "magnetocrystalline anisotropy", "settings": {"functional": "r2SCAN", "self-consistent": false}}, "method": {"name": "magnetocrystalline anisotropy, for the crystal as relaxed in r²SCAN", "program": "dft"}, "caution": "The crystal's structure or ground state is in some doubt; see the notes after the results.", "structure": {"cell": {"a": 4.89, "b": 4.894, "c": 9.712}, "sites": [["V", "2i", 0.2669, 0, 0], ["V", "2j", 0.2511, 0, 0.5], ["V", "2r", 0, 0.5, 0.1191], ["V", "2r", 0, 0.5, 0.3745], ["V", "4v", 0.5, 0.2542, 0.2441], ["Al", "1f", 0.5, 0.5, 0], ["Sb", "1h", 0.5, 0.5, 0.5], ["Sb", "2q", 0, 0, 0.2488]], "relaxed_in": "r²SCAN", "starting_structure": "a guess, made by putting other elements into another crystal's structure, and relaxing or resizing it with learned potentials"}, "ground_state": {"method": "r²SCAN", "program": "dft", "energy_above_hull_meV_per_atom": 31, "magnetic_order": "ferromagnetic", "kind_of_order_is_decided_in_this_method": false}, "notes_on_the_results": {"notes": ["The anisotropy is not settled, since the spins' response to spin–orbit coupling could not be solved.", "The remaining notes are on the crystal's structure and ground state.", "The magnetic order is undecided, since the lowest states are too close to rank with confidence. DFT often gives a metal weak moments that the real one lacks, so this one's may not be real."]}, "run_times": {"this_calculation": ["r²SCAN single point with force-theorem magnetic anisotropy, stopped by an error (16 atoms, 160 k-points, spin-polarised): 1.7 min on 16 vCPUs (Intel Xeon)."]}}